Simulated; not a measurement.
{"formula": "CsTiSeS2", "space_group": "P-1", "property": "band gap", "method": {"name": "HSE06, without phonons or spin–orbit coupling, but for the values that name the coupling", "program": "dft", "known_error": "In our tests on 150 semiconductors to which it gave 1 to 4 eV, HSE06 missed the measured gap by 0.3 eV on average, and was up to about 1 eV too narrow in ionic ones."}, "notes": ["Coordinates of k are in the reciprocal axes of the conventional cell."], "caution": "The crystal's structure or ground state is in some doubt; see the notes after the results.", "values": {"band_gap_eV": 1.79, "gap_type": "indirect", "valence_top_at": "zone-boundary point k = (0.5, 0, −0.5)", "conduction_bottom_at": "zone-boundary point k = (0.5, −0.5, 0)", "least_direct_gap_eV": 1.82, "least_direct_gap_at": "zone-boundary point k = (0.5, 0, −0.5)", "band_gap_with_spin_orbit_eV": 1.79}, "structure": {"cell": {"a": 6.279, "b": 7.571, "c": 8.235, "alpha": 96.19, "beta": 119.45, "gamma": 111.29}, "sites": [["Cs", "2i", 0.1388, 0.1353, 0.3409], ["Ti", "2i", 0.21, 0.4961, 0.9382], ["Se", "2i", 0.1141, 0.5988, 0.4336], ["S", "2i", 0.242, 0.7473, 0.1444], ["S", "2i", 0.4146, 0.3046, 1.072]], "relaxed_in": "r²SCAN+rVV10", "starting_structure": "a guess, made by putting other elements into another crystal's structure, and relaxing or resizing it with learned potentials"}, "ground_state": {"method": "r²SCAN+rVV10", "program": "dft", "energy_above_hull_meV_per_atom": 4, "band_gap_eV": 1.13, "magnetic_order": "none"}, "notes_on_the_results": {"notes": ["Spin–orbit coupling doesn't change the gap in r²SCAN on this structure, and so is taken not to change HSE06's.", "The remaining notes are on the crystal's structure and ground state.", "The crystal's relaxation moved far from the starting structure."]}, "run_times": {"this_property": ["HSE06 single point with band energies (10 atoms, 64 k-points, bands at 1 k-point): 19 s on 32 vCPUs (AMD EPYC).", "r²SCAN single point (10 atoms, 36 k-points): 7 s on 4 vCPUs (AMD EPYC).", "r²SCAN single point (10 atoms, 150 k-points): 11 s on 16 vCPUs (Intel Xeon).", "r²SCAN single point with band energies, 2 runs (10 atoms, 36 k-points): 7 s (bands at 69 k-points) and 9 s (bands at 155 k-points) on 16 vCPUs (Intel Xeon).", "r²SCAN single point with band energies (10 atoms, 36 k-points, bands at 45 k-points): 10 s on 4 vCPUs (AMD EPYC).", "r²SCAN+SOC single point with band energies (10 atoms, 36 k-points, with a search for the band edges over many further k-points): 9 s on 16 vCPUs (AMD EPYC).", "Together these used 21 vCPU-minutes.", "Of these, the runs added for a study of the band edges with spin–orbit coupling (methods run: r²SCAN, r²SCAN+SOC) used 11 vCPU-minutes.", "A calculation may also rest on runs that weren't added for it."]}}